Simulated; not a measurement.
{"formula": "Fr2K3H5", "space_group": "C2/m", "property": "band gap", "method": {"name": "HSE06, without phonons or spin–orbit coupling, but for the values that name the coupling", "program": "dft", "known_error": "In our tests on 150 semiconductors to which it gave 1 to 4 eV, HSE06 missed the measured gap by 0.3 eV on average, and was up to about 1 eV too narrow in ionic ones."}, "notes": ["The change that spin–orbit coupling makes to the gap is from HSE06 made self-consistent with it.", "Coordinates of k are in the reciprocal axes of the conventional cell.", "The remaining notes are on the crystal's structure and ground state.", "Nearly all the compounds of Fr from which the hull is built are copies of like elements' compounds, so a missing competing phase is likelier than usual."], "values": {"band_gap_eV": 3.62, "gap_type": "indirect", "valence_top_at": "zone-boundary point k = (1, 0, −0.5)", "conduction_bottom_at": "zone-boundary point k = (0, 0, 0.5)", "least_direct_gap_eV": 3.65, "least_direct_gap_at": "zone-boundary point k = (1, 0, −0.5)", "band_gap_with_spin_orbit_eV": 3.59, "least_direct_gap_with_spin_orbit_eV": 3.62}, "structure": {"cell": {"a": 14.664, "b": 4.25, "c": 10.506, "beta": 125.49}, "sites": [["Fr", "4i", 0.1743, 0, 0.7679], ["K", "2a", 0, 0, 0], ["K", "4i", 0.3868, 0, 0.6227], ["H", "2d", 0, 0.5, 0.5], ["H", "4i", 0.1925, 0, 0.3161], ["H", "4i", 0.4159, 0, 0.0878]], "relaxed_in": "r²SCAN+rVV10", "starting_structure": "a guess, made by putting other elements into another crystal's structure, with its cell estimated from like compounds, by learned potentials and a fit to DFT's volumes"}, "ground_state": {"method": "r²SCAN+rVV10", "program": "dft", "energy_above_hull_meV_per_atom": 16, "band_gap_eV": 3.01, "band_gap_with_spin_orbit_eV": 2.99, "magnetic_order": "none"}, "run_times": {"this_property": ["HSE06 single point with band energies, 2 runs (10 atoms, 24 k-points, bands at 2 k-points): 10 to 13 s each on 16 vCPUs (Intel Xeon).", "HSE06+SOC single point with band energies (10 atoms, 24 k-points, bands at 2 k-points): 12 min on 32 vCPUs (Intel Xeon).", "Together these used 6.4 vCPU-hours."]}}